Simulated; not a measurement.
{"formula": "Ti10PtSb5", "space_group": "I422", "property": "plasma frequency and Fermi velocity", "method": {"name": "r²SCAN", "program": "The DFT code and BoltzTraP2 26.3.1", "known_error": "In our tests on 28 metals, its plasma frequencies missed the measured ones by 13% in the median and were mostly too high, most of all in the magnets Fe and FeSn, at 1.7 and 2.6 times the measured."}, "notes": ["BoltzTraP2 interpolated the bands from 1188 irreducible k-points. The sums over the Fermi surface are at 300 K, without spin–orbit coupling. The plasma frequency is Drude's, unscreened. All electrons are taken to have one mean free path λ, which isn't calculated. Correlations that make electrons heavier are left out."], "structure": {"cell": {"a": 10.479, "c": 5.289}, "sites": [["Ti", "4c", 0, 0.5, 0], ["Ti", "16k", 0.0765, 0.2233, 0.248], ["Pt", "2a", 0, 0, 0], ["Sb", "2b", 0, 0, 0.5], ["Sb", "8j", 0.1634, 0.6634, 0.25]], "relaxed_in": "r²SCAN", "starting_structure": "a guess, made by putting other elements into another crystal's structure, and relaxing or resizing it with learned potentials"}, "values": {"plasma_frequency_eV": 1.85, "rms_fermi_velocity_1e5_m_per_s": 1.97, "resistivity_times_mean_free_path_1e-16_ohm_m2": 30.9, "lowest_plasma_frequency_eV": 1.29, "highest_plasma_frequency_eV": 2.63, "resistivity_times_mean_free_path_along_best_axis_1e-16_ohm_m2": 16.5, "resistivity_times_mean_free_path_along_worst_axis_1e-16_ohm_m2": 54.7}, "ground_state": {"method": "r²SCAN", "program": "dft", "energy_above_hull_meV_per_atom": 0, "magnetic_order": "none"}, "notes_on_the_results": {"notes": ["The plasma frequency is 1.29 eV in the ab plane and 2.63 along c, with a root mean square of 1.85. On their own k-mesh, these sums have 0.61 states per eV and atom at the Fermi level.", "The resistivity times λ is 54.7 × 10⁻¹⁶ Ω m² in the ab plane and 16.5 along c, with a harmonic mean of 30.9."]}, "run_times": {"this_property": ["r²SCAN single point with band energies, 9 runs (16 atoms, 160 k-points): from 14 s (bands at 42 k-points) to 2.5 min (bands at 1,188 k-points) on 16 vCPUs (AMD EPYC), summing to 9.7 min.", "BoltzTraP2, band interpolation and Boltzmann transport, 5 runs (16 atoms): from 3 s (10 bands, 42 irreducible k-points) to 14 s (11 bands, 1,188 irreducible k-points) on 4 vCPUs (AMD EPYC), summing to 29 s.", "Together these used 2.6 vCPU-hours."]}}